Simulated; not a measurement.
{"material": "Fm-3m TiN(100) on I4₁/a HfGeO₄(001)", "family": "metals on semiconductors and insulators", "design": {"substrate": "HfGeO4", "film": "TiN", "fit": 1}, "method": "One abrupt interface between two stoichiometric slabs in vacuum, at 0 K, with the film strained to the substrate. Indices are on the axes of each space group's standard setting. Each crystal was relaxed beforehand in r²SCAN+rVV10 in VASP. The learned potential PET-MAD ranked its faces and endings, and with D3 chose the arrangement, and but for magnetic metals and some other magnets set the film's thinning and inner displacements and each slab's far face, which DFT holds as they are. r²SCAN+rVV10 in our DFT code (PAW, 480 eV, dipole correction) relaxed up to 6 Å on each side of the interface, and the same atoms of each slab alone, for up to three pairs of endings. The values are those of the pair with the highest work of separation less the cost of its two cuts, which is the potential's less what the bare slabs gain in DFT. Band edges are those of the unstrained bulk crystals in HSE06, plus any spin–orbit shift from r²SCAN in VASP, lined up by the atoms' potentials in each slab's middle, and followed to the interface along any field there.", "check_against_measurements": {"summary": "The barriers were compared with published measurements on 249 pairs, whatever face was measured and with a pair's two barriers related by its measured gap, and were 0.45 eV off for electrons and 0.53 for holes (root mean square), with the largest misses on wide gaps. Their differences between two substrates under one metal beat predicting none, though for electrons only narrowly without the gaps of over 5 eV, but those between two metals on one substrate didn't: they were 0.44 eV off against 0.38, though 70% of those measured at 0.2 eV or more had the right sign. The works were compared with those of 62 pairs, mostly from liquid drops on ceramics or glass and then raised by 28% (the median by which the solid metals' calculated surface energies exceed their liquids' measured surface tensions), and were 0.76 J/m² too high on average, most of all on nitrides, SiC and diamond, and their differences were worse than predicting none (1.04 against 0.54 J/m²). The dipole is unchecked. Where two metals' barriers were calculated to differ by 0.65 eV or more, the measured difference was typically a third of that, so a ranking of metals is the calculation's, and may not hold in real contacts. The 25 electron barriers that were calculated at 0.6 eV or less, with 1.5 eV or more for holes, were 0.5 eV too low on average. About a fifth of the library was added after this comparison: most of its magnets, ordered alloys and semimetals, every crystal of over 24 atoms, and those with Pr, Nd or a noble gas. Eleven electron barriers with those metals, seven of them Cr's, were then 0.77 eV off, or 0.43 without Cr on BN, which was 2.2 eV too low. Three more were stopped unfinished.", "properties": {"electron barrier": {"bar": "missed, with an error in a change of substrate of 0.63 eV, against a bar of 0.40 and 1.31 for predicting no change", "least_change_taken_as_resolved": "0.65 eV"}, "hole barrier": {"bar": "missed, with an error in a change of substrate of 0.80 eV, against a bar of 0.40 and 1.71 for predicting no change", "least_change_taken_as_resolved": "0.8 eV"}}, "failed": {"a barrier's change between two metals on one substrate": "an error of 0.44 eV, against a bar of 0.40 and 0.38 for predicting no change", "work of separation": "an error in a change of 1.04 J/m², against a bar of 0.45 and 0.54 for predicting no change"}}, "known_limit": "Against measurements of liquid metals on crystals with a gap, this method's works of separation did worse than predicting no change. They are those of ideal, clean faces, and can be many times the measured ones, above all on diamond, SiC and nitrides. Our DFT code often warns that a k-mesh, which is shifted off Γ, lacks the crystal's symmetry. For 107 bulk crystals with that warning, the HSE06 gaps were within 0.1 eV of VASP's. Its effect on the slabs is untested.", "warnings": ["Nothing tests how far the two crystals would react in time, or whether this interface could be grown. Other faces, endings or oxygen contents can give very different values."], "caution": "Some of these results are doubtful; see the notes after them.", "substrate": {"formula": "HfGeO4", "space_group": "I4_1/a", "lattice_lengths_A": [4.846, 4.846, 10.453], "face": "(001)", "cells_in_the_ending": 1, "outer_planes_before_relaxing": "O₂, HfGe at 0.9 Å, O₂ at 1.7 Å, O₂ at 2.6 Å", "on_the_relaxed_bare_face": "each element's outermost atom lies at a depth of 0.0 Å for O, 0.7 Å for Ge and 1.0 Å for Hf", "hse06_gap_eV": 6.24, "r2scan_rvv10_gap_without_spin_orbit_coupling_eV": 5.04, "spin_orbit_coupling_included": true, "bare_ionisation_energy_eV": 8.93, "bare_electron_affinity_eV": 2.69}, "film": {"formula": "TiN", "space_group": "Fm-3m", "lattice_lengths_A": [4.233, 4.233, 4.233], "face": "(100)", "cells_in_the_ending": 1, "outer_planes_before_relaxing": "TiN, TiN at 2.1 Å", "on_the_relaxed_bare_face": "each element's outermost atom lies at a depth of 0.0 Å for N and 0.2 Å for Ti", "note": "The lattice lengths are the unstrained crystal's, and the bare levels the strained film's.", "bare_work_function_eV": 2.9}, "fit": "5 cells of TiN(100) on 2 of HfGeO₄(001), with [031] along [110], in 47.0 Å² and 144 atoms; the film is strained by +2.4% and +2.4% in the plane and −0.7% along its normal", "values": {"electron_barrier_eV": 1.08, "hole_barrier_eV": 5.17, "work_of_separation_J_per_m2": 1.23, "shortest_distance_across_A": 1.94, "interface_dipole_eV": -0.86}, "standard_errors": {}, "definitions": {"electron_barrier_eV": "The substrate's conduction edge less the Fermi level.", "hole_barrier_eV": "The Fermi level less the substrate's valence edge.", "work_of_separation_J_per_m2": "The energy to part the interface into two relaxed slabs, with the film still strained.", "shortest_distance_across_A": "The shortest distance between an atom of the substrate and one of the film.", "interface_dipole_eV": "How far joining raises the film's levels against the substrate's, from where a common vacuum level puts them."}, "search": ["the learned potential PET-MAD, with D3's dispersion, relaxed 32 placings, and has a work of separation of 1.48 J/m² for this one", "HfGeO₄ ends, before relaxing and in one cell of its face, in O₂, HfGe at 0.9 Å, O₂ at 1.7 Å, O₂ at 2.6 Å", "TiN ends, before relaxing and in one cell of its face, in TiN, TiN at 2.1 Å"], "other_endings": [], "bonding": "shortest distance across 1.94 Å (N–Ge, the film's atom first); contacts within 1.17 times their covalent radii and 0.7 Å of both atoms' shortest: N–Ge 2.1 per nm² at 1.94 Å, Ti–O 10.6 per nm² at 1.99–2.43 Å, N–Hf 2.1 per nm² at 2.22 Å", "structure": {"cell_A": [[4.846, 4.846, 0.0], [-4.846, 4.846, 0.0], [0.0, 0.0, 43.2]], "symbols": "O O Hf Ge O O O O Hf Ge O O O O Hf Ge O O O O Hf Ge O O O O Hf Ge O O O O Hf Ge O O O O Hf Ge O O O O Hf Ge O O O O Hf Ge O O O O Hf Ge O O O O Hf Ge O O O O Hf Ge O O O O Hf Ge O O O O Hf Ge O O Ti N Ti N Ti N Ti N Ti N Ti N Ti N Ti N Ti N Ti N Ti N Ti N Ti N Ti N Ti N Ti N Ti N Ti N Ti N Ti N Ti N Ti N Ti N Ti N Ti N Ti N Ti N Ti N Ti N Ti N", "substrate_atoms": 84, "positions_from_the_learned_potential_A": [[-1.05, 8.45, 6.63], [1.05, 1.24, 6.63], [-2.42, 7.27, 7.61], [0.0, 9.69, 7.35], [-1.24, 5.72, 8.3], [1.24, 3.97, 8.3], [1.32, 1.58, 9.32], [-1.32, 8.11, 9.32], [-2.42, 4.84, 10.14], [-0.0, 2.42, 10.14], [0.84, 3.73, 10.99], [-0.84, 5.96, 10.99], [-3.26, 5.97, 11.91], [3.26, 3.72, 11.91], [0.0, 0.0, 12.77], [-2.42, 7.27, 12.77], [1.12, 3.26, 13.63], [-1.12, 6.43, 13.63], [3.72, 4.01, 14.52], [-3.72, 5.68, 14.52], [-0.0, 2.42, 15.38], [-2.42, 4.85, 15.38], [-1.58, 6.15, 16.25], [1.58, 3.54, 16.25], [-0.84, 8.39, 17.13], [0.84, 1.3, 17.13], [-2.42, 7.27, 18.0], [0.0, 0.0, 18.0], [-1.27, 5.69, 18.91], [1.26, 3.99, 18.93], [1.28, 1.58, 19.7], [-1.31, 8.07, 19.8], [-2.48, 4.91, 20.54], [-0.04, 2.32, 20.59], [0.85, 3.49, 21.62], [-0.82, 5.87, 21.58], [-3.33, 5.88, 22.29], [3.26, 3.64, 22.34], [0.14, 9.35, 23.05], [1.89, 2.72, 23.04], [1.16, 3.97, 24.12], [-2.01, 6.57, 24.19], [-1.05, 3.6, 6.63], [1.05, 6.09, 6.63], [2.42, 7.27, 7.61], [0.0, 4.84, 7.35], [3.6, 5.72, 8.3], [-3.6, 3.97, 8.3], [1.32, 6.42, 9.32], [-1.32, 3.27, 9.32], [2.42, 4.84, 10.14], [-0.0, 7.27, 10.14], [0.84, 8.58, 10.99], [-0.84, 1.12, 10.99], [1.58, 5.97, 11.91], [-1.58, 3.72, 11.91], [0.0, 4.85, 12.77], [-2.42, 2.42, 12.77], [1.12, 8.11, 13.63], [-1.12, 1.58, 13.63], [-1.12, 4.01, 14.52], [1.12, 5.68, 14.52], [0.0, 7.27, 15.38], [2.42, 4.85, 15.38], [3.26, 6.15, 16.25], [-3.26, 3.54, 16.25], [-0.84, 3.54, 17.13], [0.84, 6.15, 17.13], [2.42, 7.27, 18.0], [0.0, 4.85, 18.0], [3.56, 5.69, 18.91], [-3.54, 4.0, 18.87], [1.3, 6.38, 19.78], [-1.33, 3.27, 19.91], [2.41, 4.83, 20.66], [-0.02, 7.18, 20.61], [0.98, 8.43, 21.41], [-0.84, 1.02, 21.46], [1.65, 5.94, 22.58], [-1.63, 3.69, 23.84], [-0.27, 5.42, 23.6], [2.49, 6.86, 23.91], [0.55, 7.54, 24.06], [-0.77, 1.05, 24.12], [-3.42, 4.6, 36.41], [-1.48, 3.63, 36.57], [-1.48, 3.63, 34.43], [-3.42, 4.6, 34.45], [-3.42, 4.6, 32.36], [-1.48, 3.63, 32.34], [-1.5, 3.63, 30.23], [-3.42, 4.6, 30.28], [-3.44, 4.59, 28.17], [-1.49, 3.63, 28.15], [-1.5, 3.68, 26.12], [-3.45, 4.63, 26.04], [0.45, 2.66, 36.41], [-2.45, 6.54, 36.57], [-2.45, 6.54, 34.43], [0.45, 2.66, 34.45], [0.46, 2.66, 32.36], [-2.45, 6.54, 32.34], [-2.45, 6.53, 30.25], [0.45, 2.66, 30.29], [0.45, 2.65, 28.22], [-2.44, 6.52, 28.17], [-2.45, 6.51, 26.12], [0.46, 2.61, 26.18], [3.36, 3.63, 36.41], [0.45, 7.51, 36.57], [0.45, 7.5, 34.43], [3.36, 3.63, 34.45], [3.36, 3.63, 32.36], [0.45, 7.51, 32.34], [0.46, 7.5, 30.23], [3.36, 3.63, 30.28], [3.37, 3.63, 28.19], [0.45, 7.5, 28.15], [0.39, 7.6, 26.11], [3.37, 3.65, 26.11], [2.39, 6.54, 36.41], [-0.51, 0.72, 36.57], [-0.52, 0.72, 34.43], [2.39, 6.54, 34.45], [2.39, 6.53, 32.36], [-0.52, 0.72, 32.34], [-0.52, 0.72, 30.25], [2.39, 6.53, 30.25], [2.36, 6.54, 28.16], [-0.53, 0.73, 28.17], [-0.48, 0.77, 26.14], [2.36, 6.58, 25.87], [-0.52, 5.57, 36.41], [1.42, 4.6, 36.57], [1.42, 4.6, 34.43], [-0.52, 5.57, 34.45], [-0.51, 5.56, 32.36], [1.42, 4.6, 32.34], [1.42, 4.6, 30.24], [-0.51, 5.56, 30.25], [-0.49, 5.56, 28.13], [1.43, 4.59, 28.15], [1.45, 4.42, 26.11], [-0.45, 5.51, 25.95]], "relaxed_positions_A": [[-1.05, 8.45, 6.63], [1.05, 1.24, 6.63], [-2.42, 7.27, 7.61], [0.0, 9.69, 7.35], [-1.24, 5.72, 8.3], [1.24, 3.97, 8.3], [1.32, 1.58, 9.32], [-1.32, 8.11, 9.32], [-2.42, 4.84, 10.14], [-0.0, 2.42, 10.14], [0.84, 3.73, 10.99], [-0.84, 5.96, 10.99], [-3.26, 5.97, 11.91], [3.26, 3.72, 11.91], [0.0, 0.0, 12.77], [-2.42, 7.27, 12.77], [1.12, 3.26, 13.63], [-1.12, 6.43, 13.63], [3.72, 4.01, 14.52], [-3.72, 5.68, 14.52], [0.0, 2.42, 15.38], [-2.42, 4.85, 15.38], [-1.58, 6.15, 16.25], [1.58, 3.54, 16.25], [-0.84, 8.39, 17.13], [0.84, 1.3, 17.13], [-2.42, 7.27, 18.0], [0.0, 0.0, 18.0], [-1.29, 5.68, 18.86], [1.27, 3.98, 18.88], [1.28, 1.56, 19.65], [-1.3, 8.07, 19.78], [-2.47, 4.92, 20.55], [-0.02, 2.32, 20.59], [0.89, 3.49, 21.56], [-0.82, 5.87, 21.55], [-3.33, 5.9, 22.22], [3.31, 3.64, 22.34], [0.2, 9.33, 23.1], [1.91, 2.73, 23.03], [1.12, 3.94, 24.08], [-2.06, 6.54, 24.16], [-1.05, 3.6, 6.63], [1.05, 6.09, 6.63], [2.42, 7.27, 7.61], [0.0, 4.84, 7.35], [3.6, 5.72, 8.3], [-3.6, 3.97, 8.3], [1.32, 6.42, 9.32], [-1.32, 3.27, 9.32], [2.42, 4.84, 10.14], [-0.0, 7.27, 10.14], [0.84, 8.58, 10.99], [-0.84, 1.12, 10.99], [1.58, 5.97, 11.91], [-1.58, 3.72, 11.91], [0.0, 4.85, 12.77], [-2.42, 2.42, 12.77], [1.12, 8.11, 13.63], [-1.12, 1.58, 13.63], [-1.12, 4.01, 14.52], [1.12, 5.68, 14.52], [0.0, 7.27, 15.38], [2.42, 4.85, 15.38], [3.26, 6.15, 16.25], [-3.26, 3.54, 16.25], [-0.84, 3.54, 17.13], [0.84, 6.15, 17.13], [2.42, 7.27, 18.0], [0.0, 4.85, 18.0], [3.54, 5.69, 18.85], [-3.54, 4.0, 18.83], [1.27, 6.37, 19.76], [-1.32, 3.27, 19.87], [2.41, 4.85, 20.71], [-0.02, 7.18, 20.64], [0.99, 8.44, 21.39], [-0.83, 1.02, 21.42], [1.67, 5.92, 22.55], [-1.7, 3.7, 23.71], [-0.31, 5.41, 23.69], [2.51, 6.84, 23.9], [0.52, 7.49, 24.02], [-0.73, 1.05, 24.07], [-3.43, 4.58, 36.39], [-1.49, 3.61, 36.55], [-1.49, 3.61, 34.41], [-3.43, 4.58, 34.43], [-3.43, 4.58, 32.35], [-1.49, 3.61, 32.32], [-1.5, 3.62, 30.21], [-3.43, 4.57, 30.26], [-3.48, 4.6, 28.17], [-1.51, 3.61, 28.13], [-1.55, 3.68, 26.13], [-3.46, 4.59, 26.01], [0.44, 2.64, 36.39], [-2.46, 6.52, 36.55], [-2.46, 6.52, 34.41], [0.44, 2.64, 34.43], [0.45, 2.64, 32.35], [-2.46, 6.52, 32.32], [-2.46, 6.5, 30.24], [0.44, 2.64, 30.28], [0.48, 2.63, 28.21], [-2.45, 6.5, 28.15], [-2.48, 6.47, 26.11], [0.44, 2.6, 26.17], [3.35, 3.61, 36.39], [0.45, 7.49, 36.55], [0.44, 7.49, 34.41], [3.35, 3.61, 34.43], [3.35, 3.61, 32.35], [0.44, 7.49, 32.32], [0.43, 7.49, 30.22], [3.35, 3.61, 30.27], [3.36, 3.6, 28.18], [0.45, 7.48, 28.13], [0.35, 7.61, 26.1], [3.36, 3.63, 26.09], [2.38, 6.52, 36.39], [-0.52, 0.71, 36.55], [-0.52, 0.7, 34.41], [2.38, 6.52, 34.43], [2.38, 6.52, 32.35], [-0.53, 0.7, 32.32], [-0.52, 0.72, 30.24], [2.38, 6.52, 30.23], [2.37, 6.51, 28.16], [-0.54, 0.71, 28.16], [-0.45, 0.78, 26.12], [2.35, 6.57, 25.81], [-0.53, 5.55, 36.39], [1.41, 4.58, 36.55], [1.41, 4.58, 34.41], [-0.53, 5.55, 34.43], [-0.52, 5.55, 32.35], [1.41, 4.58, 32.32], [1.42, 4.56, 30.22], [-0.51, 5.55, 30.24], [-0.51, 5.54, 28.12], [1.42, 4.57, 28.13], [1.47, 4.35, 26.11], [-0.45, 5.48, 25.9]], "largest_force_eV_per_A": 0.021}, "notes_on_the_results": {"warnings": ["The joined cell has rearranged, moving an atom of O in HfGeO₄ by 1.4 Å, and another search could end elsewhere."]}, "run_times": ["structure search with the learned potential PET-MAD and D3 (144 atoms): 297 s on 16 vCPUs (Intel Xeon).", "r²SCAN+rVV10 potentials and edges of a bulk crystal in our DFT code (12 atoms): 6 s on 16 vCPUs (AMD EPYC).", "HSE06 band edges of a bulk crystal in our DFT code (12 atoms): 11 s on 16 vCPUs (AMD EPYC).", "r²SCAN+rVV10 relaxation of a slab in our DFT code, 3 runs (60 to 144 atoms): 25 to 224 s each on 16 vCPUs (AMD EPYC, Intel Xeon).", "r²SCAN+rVV10 single point of a slab in our DFT code (144 atoms): 433 s on 60 vCPUs (Intel Xeon).", "r²SCAN+rVV10 single point of a slab in our DFT code, 2 runs (60 to 84 atoms): 46 to 104 s each on 16 vCPUs (AMD EPYC)."]}